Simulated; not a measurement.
{"formula": "Mg2ZnBi2", "space_group": "P3m1", "property": "lattice thermal conductivity", "of": {"temperature_K": 300}, "method": {"name": "harmonic phonons by finite displacements in r²SCAN+rVV10", "program": "Our DFT code for the forces and phonopy 4.13 for the interpolation, with our own scripts for the force constants and sums", "known_error": "In our tests of r²SCAN, 11 of 136 crystals with a measured structure had an imaginary mode, and in 7 crystals whose lowest mode was at 20i to 73i cm⁻¹, VASP's lay within 9 cm⁻¹ of it."}, "notes": ["The electrons are smeared by 0.15 eV, which weakens any anomaly that comes from the Fermi surface.", "In a metal an imaginary mode can depend on the functional: in our test on a compound without moments, one of about 70i cm⁻¹ in r²SCAN was a real 75 in PBEsol.", "The k-points can move a metal's low modes far: in our tests a denser mesh raised one by half in one metal, and made a large imaginary one real in another.", "The vibrations are calculated without spin–orbit coupling, which can shift them with such heavy atoms."], "caution": "The crystal's structure or ground state is in some doubt; see the notes after the results.", "structure": {"cell": {"a": 4.516, "c": 7.399}, "sites": [["Mg", "1a", 0, 0, 0], ["Mg", "1b", "1/3", "2/3", 0.3734], ["Zn", "1c", "2/3", "1/3", 0.7664], ["Bi", "1a", 0, 0, 0.6122], ["Bi", "1c", "2/3", "1/3", 0.1609]], "relaxed_in": "r²SCAN+rVV10", "starting_structure": "a guess, made by putting other elements into another crystal's structure, and relaxing or resizing it with learned potentials"}, "values": {"conductivity_W_per_m_K": null}, "ground_state": {"method": "r²SCAN+rVV10", "program": "our DFT code", "energy_above_hull_meV_per_atom": 49, "magnetic_order": "none"}, "notes_on_the_results": {"notes": ["No conductivity was calculated, since the Boltzmann equation needs every phonon to be real.", "There are imaginary modes at 1 of the 4 wavevectors that were calculated. The lowest calculated mode is 11i cm⁻¹ at L. It has 78% of its kinetic energy on Bi, 11% on Zn and 10% on Mg, and moves the atoms mostly perpendicular to c. So the crystal, as calculated, would probably distort at 0 K, unless zero-point motion prevents it. Heat can make such a structure stable, which harmonic phonons can't show.", "The remaining notes are on the crystal's structure and ground state.", "Learned potentials relaxed some other structures of this formula and put them higher, and DFT didn't calculate them, so one may still be lower.", "Spin–orbit coupling takes the ground state's density of states at the Fermi level from 0.10 to 0.17 per eV per atom."]}, "run_times": {"this_property": ["Our DFT code, r²SCAN+rVV10 single point, 62 runs: from 14 s (5 atoms, 864 k-points) to 3.5 min (10 atoms, 1,280 k-points) on 16 vCPUs, summing to 86 min.", "phonopy, phonon spectrum and thermal properties from given force constants (5 atoms): 2 s on 4 vCPUs (AMD EPYC).", "phonopy, phonon density of states from given force constants (5 atoms): 3 s on 4 vCPUs (AMD EPYC).", "Together these used 23 vCPU-hours."]}}